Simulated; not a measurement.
{"formula": "SrNi4Au8", "space_group": "I4/mmm", "property": "Bader charges", "method": {"name": "r²SCAN, with Bader's analysis of the density", "program": "our DFT code", "known_error": "In our tests on over 100 crystals, our DFT code's and VASP's mean charges of an element differed by 0.01 e in the median, and by about 0.3 e at most, in perchlorates, where our DFT code's match a calculation with all the electrons."}, "notes": ["Sites are numbered by element in the order of the structure's list, and are given only where an element's atoms differ by 0.05 e or more.", "A Bader charge is not an oxidation state: in a salt it's usually smaller, and in an alloy it also counts how the atoms share the space.", "Our own script averages the atoms' charges, and gives any maximum of the density on a bond between two like atoms of a non-metal or metalloid to those atoms.", "Electrons between the atoms, as in an electride, count as an atom's unless the density has a maximum there.", "The values leave out spin–orbit coupling."], "caution": "The crystal's structure or ground state is in some doubt; see the notes after the results.", "values": {"mean_charges_e": {"Sr": 1.46, "Ni": 0.28, "Au": -0.32}, "charges_of_unlike_sites_e": {"Au1": -0.28, "Au2": -0.37}, "mean_basin_volumes_Å3": {"Sr": 16.2, "Ni": 11.5, "Au": 19.3}}, "structure": {"cell": {"a": 9.103, "c": 5.231}, "sites": [["Sr", "2a", 0, 0, 0], ["Ni", "8f", 0.25, 0.25, 0.25], ["Au", "8i", 0.3381, 0, 0], ["Au", "8j", 0.2773, 0.5, 0]], "relaxed_in": "r²SCAN", "starting_structure": "a guess, made by putting other elements into a known structure and scaling its cell"}, "ground_state": {"method": "r²SCAN", "program": "our DFT code", "energy_above_hull_meV_per_atom": 72, "magnetic_order": "antiferromagnetic"}, "notes_on_the_results": {"notes": ["The remaining notes are on the crystal's structure and ground state.", "DFT often gives a metal weak moments that the real one lacks, so this one's may not be real."]}, "run_times": {"this_property": ["Our DFT code, r²SCAN single point with Bader charges, with its SCF unconverged (26 atoms, 250 k-points, spin-polarised): 6.3 min on 16 vCPUs (Intel Xeon).", "Our DFT code, r²SCAN single point with Bader charges (26 atoms, 250 k-points, spin-polarised): 12 min on 32 vCPUs (Intel Xeon).", "Together these used 8.1 vCPU-hours."]}}